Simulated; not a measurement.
{"formula": "SrB2Se4", "space_group": "P2_1/c", "property": "orbital make-up of the electronic states", "method": {"name": "r²SCAN, with Löwdin's projections of the states", "program": "our DFT code", "known_error": "In our tests on 61 crystals, our DFT code and VASP agreed within 0.05 eV on a centre and 1 point on a share nine times in ten, but another choice of orbitals often changes a share by 10 to 60% of itself, and typically moves a centre by 0.1 eV, or by 0.3 for an early metal's d and 0.7 for a metal's p."}, "notes": ["Our DFT code projects the states on free atoms' orbitals, made orthogonal by Löwdin's method, and our own script averages over energy, so counts and shares are approximate.", "A shell's centre is the mean energy of the middle 80% of its filled states, over all its element's atoms, and its marks are the means around their 10% and 90% points. Its count includes its share of the bonds, so a formally empty shell has one too.", "Energies are from the valence-band top, and states are counted down to −17 eV. A shell may have gaps between its marks, so its centre is a mean and needn't be a level. Weight in a distant band can pull a mark far out, and the centre too.", "The shares of the highest filled and the lowest empty state are means over any states that are degenerate with them. Those within 0.3 eV can differ, since a flatter band nearby can outweigh that state.", "The rest of the states lies in shells that aren't named, such as most elements' outer s, or in no orbital, as between the atoms. At the lowest empty state it is so large that the named shells are a poor description. Most metals' empty p shells aren't projected on, so their neighbours' counts and shares take in part of that weight.", "The empty d shell of Sr is projected on for the shares, and not for the counts.", "The d shell of Sr is wide enough to take in part of the neighbours' states, so its weight in the filled states can be too high.", "These states are calculated without spin–orbit coupling, which would split Se 4p.", "The remaining notes are on the crystal's structure and ground state.", "The gap in r²SCAN is typically 20 to 30% too narrow, by our tests."], "caution": "The crystal's structure or ground state is in some doubt; see the notes after the results.", "structure": {"cell": {"a": 6.808, "b": 15.038, "c": 6.51, "beta": 109.96}, "sites": [["Sr", "4e", 0.1873, 0.1034, 0.2906], ["B", "4e", 0.2711, 0.7269, 0.8295], ["B", "4e", 0.4672, 0.5834, 0.5771], ["Se", "4e", 0.0793, 0.7396, 0.0142], ["Se", "4e", 0.2601, 0.006, 0.8588], ["Se", "4e", 0.3751, 0.5973, 0.8446], ["Se", "4e", 0.4646, 0.197, 0.0496]], "relaxed_in": "r²SCAN", "starting_structure": "a guess, made by putting other elements into another crystal's structure, and relaxing or resizing it with learned potentials"}, "values": {"filled_shells": {"B 2p": {"electrons_per_atom": 2.3, "centre_eV": null, "lower_mark_eV": null, "upper_mark_eV": -2.1}, "Se 4p": {"electrons_per_atom": 4.5, "centre_eV": -2.72, "lower_mark_eV": -6.3, "upper_mark_eV": -0.6}}, "shares_within_0.3_eV_of_the_valence_band_top_percent": {"Se 4p": 91, "Sr 4d": 5, "B 2p": 2, "the rest": 2}, "shares_within_0.3_eV_of_the_conduction_band_bottom_percent": {"Sr 4d": 22, "Se 4p": 22, "B 2p": 18, "the rest": 39}, "shares_of_the_highest_filled_state_percent": {"Se 4p": 93, "Sr 4d": 3, "B 2p": 2, "the rest": 1}, "shares_of_the_lowest_empty_state_percent": {"Sr 4d": 30, "Se 4p": 22, "B 2p": 8, "the rest": 40}}, "ground_state": {"method": "r²SCAN", "program": "our DFT code", "energy_above_hull_meV_per_atom": 20, "magnetic_order": "none"}, "notes_on_the_results": {"notes": ["Part of B 2p lies far down, among the s bands, which pull its lower mark down to −13.2 eV, and can pull its centre too, which comes out at −5.89 eV, so neither is given as a value.", "The remaining notes are on the crystal's structure and ground state.", "Another structure of this formula, one from our own calculations in space group Cccm, lies 11 meV per atom below the crystal."]}, "run_times": {"this_property": ["Our DFT code, r²SCAN single point with density of states, 2 runs (28 atoms, 48 k-points, 324-point k-mesh for the density of states): 1.7 to 1.9 min each on 16 vCPUs (AMD EPYC).", "Of these, the runs added for the analysis of the shells (methods run: r²SCAN) used 31 vCPU-minutes.", "Of these, the runs added for the analysis of the band edges (methods run: r²SCAN) used 27 vCPU-minutes.", "A calculation may also rest on runs that weren't added for it."]}}